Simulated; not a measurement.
{"formula": "Cs2SnW3O12", "space_group": "C2", "property": "effective masses", "method": {"name": "r²SCAN without spin–orbit coupling or phonons, as the bare bands' conductivity masses, averaged over each edge's carriers at 300 K", "program": "The DFT code and BoltzTraP2 26.3.1"}, "notes": ["A carrier's mass is the harmonic mean over directions.", "The distance to the next band is the least at one k-point, among the states within 0.1 eV of the edge.", "Spin–orbit coupling on its heavy atoms can change the masses markedly.", "Values are capped at 50 mₑ. A heavier mass is only rough, and the interpolation's noise can make it far too light.", "Coordinates of k are in the reciprocal axes of the conventional cell.", "The remaining notes are on the crystal's structure and ground state.", "In a wide-gap oxide of Ti, V, Nb, Ta, Mo or W, the gap in r²SCAN is typically 0 to 15% below the measured edge of absorption, by our tests."], "caution": "Some of these results are doubtful; see the notes after them.", "structure": {"cell": {"a": 12.555, "b": 7.444, "c": 7.297, "beta": 124.13}, "sites": [["Cs", "4c", 0.1284, 0, 0.3763], ["Sn", "2a", 0, 0.5286, 0], ["W", "2b", 0, 0.4844, 0.5], ["W", "4c", 0.2472, 0.7406, 0.9793], ["O", "4c", 0.0649, 0.5272, 0.3275], ["O", "4c", 0.1227, 0.3275, 0.6896], ["O", "4c", 0.1278, 0.6959, 0.6902], ["O", "4c", 0.1299, 0.3316, 0.0629], ["O", "4c", 0.1326, 0.7226, 0.0663], ["O", "4c", 0.1896, 0.0164, 0.9412]], "relaxed_in": "r²SCAN", "starting_structure": "a guess, made by putting other elements into another crystal's structure, and relaxing or resizing it with learned potentials"}, "values": {"electron_mass_mₑ": 3.7, "electron_masses_by_direction_mₑ": {"along b": 2.2, "at 21° from the normal to the ab plane": 3.0, "along [10−1]": "over 50"}, "electron_density_of_states_mass_mₑ": 6.3, "effective_density_of_conduction_states_at_300_K_per_cm3": 4e+20, "conduction_bottom_at": "zone-boundary point k = (1, 0, 0)", "distance_to_the_next_conduction_band_eV": 0.49, "hole_mass_mₑ": 5.8, "hole_masses_by_direction_mₑ": {"at 4° from [10−1]": 4.0, "along b": 7.5, "at 24° from the normal to the ab plane": 7.8}, "hole_density_of_states_mass_mₑ": 12, "effective_density_of_valence_states_at_300_K_per_cm3": 1e+21, "valence_top_at": "near k = (0.82, 0.29, −0.21)", "distance_to_the_next_valence_band_eV": 0.02}, "ground_state": {"method": "r²SCAN", "program": "dft", "energy_above_hull_meV_per_atom": 0, "magnetic_order": "none"}, "notes_on_the_results": {"notes": ["Electrons, whose edge lies at the zone-boundary point k = (1, 0, 0): 2.16 mₑ along b, 2.96 at 21° from the normal to the ab plane and 190 along [10−1], with a harmonic mean of 3.72. Their density-of-states mass, with all bands and valleys, is 6.33 mₑ. At the edge's own wavevector, the next band lies 0.66 eV higher. Among the states within 0.1 eV of the edge, that vertical distance falls to about 0.49 eV."], "on_the_method": {"known_error": "We have no test on bands as narrow as its electrons' and holes', whose masses depend strongly on the functional, and whose real carriers often hop as small polarons."}}, "run_times": {"this_property": ["r²SCAN single point with band energies, 5 runs (18 atoms, 36 k-points): from 15 s (bands at 57 k-points) to 37 s (bands at 320 k-points) on 16 vCPUs (AMD EPYC), summing to 2.3 min.", "r²SCAN single point with band energies (18 atoms, 36 k-points, bands at 1 k-point): 11 s on 4 vCPUs (AMD EPYC).", "BoltzTraP2, band interpolation and Boltzmann transport (18 atoms, 8 bands, 579 irreducible k-points): 8 s on 4 vCPUs (AMD EPYC).", "Together these used 38 vCPU-minutes."]}}